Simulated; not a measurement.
{"series": "Wet etching by H₃PO₄ with H₃O⁺, with 3 further water molecules: Si–OSiH₃, with F or CH₃ on the centre", "what_changes": "the number of CH₃ groups on the centre", "about": "These values are gathered from the members' own records, and the series may have further members that aren't given here. A pair of members is compared in the methods that have both. The methods disagree on it if two put it in opposite orders, each by more than any stated margin, and it's otherwise too close to tell if one is within that margin. Signs are counted likewise. A percentage is null where the mean size is within the margin. Agreement between methods doesn't show that they're right.", "quantities": [{"quantity": "the free-energy barrier at 25 °C, in kJ/mol, as the largest rise from the separate reactants, their complex or an intermediate", "methods_and_checks": ["Each cluster is a free molecule, whose name gives the bond that breaks after a dash, or as atoms 1 and 2 of its SMILES, and one step's rate isn't a film's etch rate. The functionals' values are def2-TZVPD single points by PySCF 2.15.1, in SMD water unless another continuum is named, on B3LYP-D4's structures, which a learned potential proposed, and with B3LYP-D4's vibrations. Any CCSD(T) is Psi4 1.11's DLPNO, with MP2's correction to the basis limit and ωB97M-V's solvation. The separate reactants are the cluster alone, and the etchant with its waters, each at 1 mol/L but for water, which is pure. Every method's barrier is along the path whose top is the lowest found by ωB97M-V, though it may start from a minimum beside that path, and every method's highest free energy is on that same path, which needn't be the lowest by the other methods. These calculations missed their check against measurements. ωB97M-V's barriers are 13 kJ/mol (17%) off on average for molecules in water, and order 49 of 53 clearly different pairs rightly, but its differences are about as far off as the measured ones are large. Against films' etch rates it's 27 kJ/mol (30%) off for Si, Ge and their compounds, and 44 (54%) too low for metals' oxides. It orders only 24 of 35 clear pairs of films rightly, and wrongly makes nitride faster than silica in dilute HF, and Ge slower than Si in H₂O₂.", "The etchant's parts start together, and the cost of bringing them together from a dilute bath is left out."], "members": [{"member": "SiF₃–OSiH₃", "note": "Associative. Its zero leaves out the coming together of H₃PO₄ and H₃O⁺ from a dilute bath, whose free energy is +10 kJ/mol by ωB97M-V at 1 mol/L, from three waters round each. Its record lists a doubt.", "ωB97M-V": 66.5, "PBE0-D3(BJ)": 61.6, "r²SCAN-D4": 60.2, "LC-ωPBE-D3(BJ)": 67.1, "ωB97M-V in C-PCM": 87.1}, {"member": "Si(CH₃)₃–OSiH₃", "note": "Direct. Its zero leaves out the coming together of H₃PO₄ and H₃O⁺ from a dilute bath, whose free energy is +10 kJ/mol by ωB97M-V at 1 mol/L, from three waters round each.", "ωB97M-V": 98.1, "PBE0-D3(BJ)": 101.5, "r²SCAN-D4": 104.5, "LC-ωPBE-D3(BJ)": 102.7, "ωB97M-V in C-PCM": 108.6}], "agreement": {"margin": 4.0, "all methods": {"on_each_member's_sign": {"agree": 2, "disagree": 0}, "on_each_pair's_order": {"agree": 1, "disagree": 0}}, "PBE0-D3(BJ) against ωB97M-V": {"on_each_member's_sign": {"agree": 2, "disagree": 0}, "on_each_pair's_order": {"agree": 1, "disagree": 0}, "mean_difference": -0.75, "mean_absolute_difference_as_percent_of_the_mean_size": 5.0, "mean_absolute_difference_in_changes_between_members_as_percent_of_their_mean_size": 26.3}, "r²SCAN-D4 against ωB97M-V": {"on_each_member's_sign": {"agree": 2, "disagree": 0}, "on_each_pair's_order": {"agree": 1, "disagree": 0}, "mean_difference": 0.05, "mean_absolute_difference_as_percent_of_the_mean_size": 7.7, "mean_absolute_difference_in_changes_between_members_as_percent_of_their_mean_size": 40.2}, "LC-ωPBE-D3(BJ) against ωB97M-V": {"on_each_member's_sign": {"agree": 2, "disagree": 0}, "on_each_pair's_order": {"agree": 1, "disagree": 0}, "mean_difference": 2.6, "mean_absolute_difference_as_percent_of_the_mean_size": 3.2, "mean_absolute_difference_in_changes_between_members_as_percent_of_their_mean_size": 12.7}, "ωB97M-V in C-PCM against ωB97M-V": {"on_each_member's_sign": {"agree": 2, "disagree": 0}, "on_each_pair's_order": {"agree": 1, "disagree": 0}, "mean_difference": 15.5, "mean_absolute_difference_as_percent_of_the_mean_size": 18.9, "mean_absolute_difference_in_changes_between_members_as_percent_of_their_mean_size": 32.0}}}, {"quantity": "the path's highest free energy above the separate reactants at 25 °C, in kJ/mol", "methods_and_checks": ["Each cluster is a free molecule, whose name gives the bond that breaks after a dash, or as atoms 1 and 2 of its SMILES, and one step's rate isn't a film's etch rate. The functionals' values are def2-TZVPD single points by PySCF 2.15.1, in SMD water unless another continuum is named, on B3LYP-D4's structures, which a learned potential proposed, and with B3LYP-D4's vibrations. Any CCSD(T) is Psi4 1.11's DLPNO, with MP2's correction to the basis limit and ωB97M-V's solvation. The separate reactants are the cluster alone, and the etchant with its waters, each at 1 mol/L but for water, which is pure. Every method's barrier is along the path whose top is the lowest found by ωB97M-V, though it may start from a minimum beside that path, and every method's highest free energy is on that same path, which needn't be the lowest by the other methods. These calculations missed their check against measurements. ωB97M-V's barriers are 13 kJ/mol (17%) off on average for molecules in water, and order 49 of 53 clearly different pairs rightly, but its differences are about as far off as the measured ones are large. Against films' etch rates it's 27 kJ/mol (30%) off for Si, Ge and their compounds, and 44 (54%) too low for metals' oxides. It orders only 24 of 35 clear pairs of films rightly, and wrongly makes nitride faster than silica in dilute HF, and Ge slower than Si in H₂O₂.", "The etchant's parts start together, and the cost of bringing them together from a dilute bath is left out."], "members": [{"member": "SiF₃–OSiH₃", "ωB97M-V": 66.5, "PBE0-D3(BJ)": 61.6, "r²SCAN-D4": 60.2, "LC-ωPBE-D3(BJ)": 67.1, "ωB97M-V in C-PCM": 87.1}, {"member": "Si(CH₃)₃–OSiH₃", "ωB97M-V": 98.1, "PBE0-D3(BJ)": 101.5, "r²SCAN-D4": 104.5, "LC-ωPBE-D3(BJ)": 102.7, "ωB97M-V in C-PCM": 108.6}], "agreement": {"margin": 4.0, "all methods": {"on_each_member's_sign": {"agree": 2, "disagree": 0}, "on_each_pair's_order": {"agree": 1, "disagree": 0}}, "PBE0-D3(BJ) against ωB97M-V": {"on_each_member's_sign": {"agree": 2, "disagree": 0}, "on_each_pair's_order": {"agree": 1, "disagree": 0}, "mean_difference": -0.75, "mean_absolute_difference_as_percent_of_the_mean_size": 5.0, "mean_absolute_difference_in_changes_between_members_as_percent_of_their_mean_size": 26.3}, "r²SCAN-D4 against ωB97M-V": {"on_each_member's_sign": {"agree": 2, "disagree": 0}, "on_each_pair's_order": {"agree": 1, "disagree": 0}, "mean_difference": 0.05, "mean_absolute_difference_as_percent_of_the_mean_size": 7.7, "mean_absolute_difference_in_changes_between_members_as_percent_of_their_mean_size": 40.2}, "LC-ωPBE-D3(BJ) against ωB97M-V": {"on_each_member's_sign": {"agree": 2, "disagree": 0}, "on_each_pair's_order": {"agree": 1, "disagree": 0}, "mean_difference": 2.6, "mean_absolute_difference_as_percent_of_the_mean_size": 3.2, "mean_absolute_difference_in_changes_between_members_as_percent_of_their_mean_size": 12.7}, "ωB97M-V in C-PCM against ωB97M-V": {"on_each_member's_sign": {"agree": 2, "disagree": 0}, "on_each_pair's_order": {"agree": 1, "disagree": 0}, "mean_difference": 15.5, "mean_absolute_difference_as_percent_of_the_mean_size": 18.9, "mean_absolute_difference_in_changes_between_members_as_percent_of_their_mean_size": 32.0}}}]}